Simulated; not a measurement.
{"formula": "Cs3LuSb2O6", "space_group": "P-3m1", "property": "band gap", "method": {"name": "HSE06, without phonons or spin–orbit coupling, but for the values that name the coupling", "program": "dft", "known_error": "In our tests on 31 oxides and halides of Zn, Cd, Ga, In, Ge, Sn or Sb, HSE06's gap was nearly always narrower than the measured one, by 0.55 eV on average."}, "notes": ["The change that spin–orbit coupling makes to the gap is from HSE06 made self-consistent with it."], "structure": {"cell": {"a": 6.206, "c": 7.861}, "sites": [["Cs", "1a", 0, 0, 0], ["Cs", "2d", "1/3", "2/3", 0.3211], ["Lu", "1b", 0, 0, 0.5], ["Sb", "2d", "1/3", "2/3", 0.7747], ["O", "6i", 0.172, 0.828, 0.663]], "relaxed_in": "r²SCAN", "starting_structure": "a guess, made by putting other elements into another crystal's structure, and relaxing or resizing it with learned potentials"}, "values": {"band_gap_eV": 3.7, "gap_type": "indirect", "valence_top_at": "Γ", "conduction_bottom_at": "A", "least_direct_gap_eV": 3.83, "least_direct_gap_at": "Γ", "band_gap_with_spin_orbit_eV": 3.63, "least_direct_gap_with_spin_orbit_eV": 3.78}, "ground_state": {"method": "r²SCAN", "program": "dft", "energy_above_hull_meV_per_atom": 0, "band_gap_eV": 2.99, "band_gap_with_spin_orbit_eV": 2.91, "magnetic_order": "none"}, "run_times": {"this_property": ["HSE06 single point with band energies (12 atoms, 36 k-points, bands at 3 k-points): 28 s on 16 vCPUs (Intel Xeon).", "HSE06 single point (12 atoms, 18 k-points): 8 s on 16 vCPUs (Intel Xeon).", "HSE06+SOC single point (12 atoms, 18 k-points): 42 s on 16 vCPUs (Intel Xeon).", "Together these used 21 vCPU-minutes."]}}